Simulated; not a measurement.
{"property": "segregation of a dopant, solute or vacancy to a planar fault", "host": "Mo", "host_structure": "bcc", "fault": "top of the slip by 1/2[1 -1 1] on (1 1 0)", "guest": "Os on a site of Mo", "series": ["Guests on sites of Mo at the top of the slip by 1/2[1 -1 1] on (1 1 0) in bcc Mo"], "definition": "A segregation energy is that of the cell with the guest at a site, less that with it at the reference, 10.1 Å from the fault's middle. A negative one means that the fault binds the guest. The crystal has slipped by 0.50 of the vector, where its energy is highest, so a negative one lowers the barrier to slip.", "method": "r²SCAN, with plane waves and PAW, in a fixed periodic cell of 120 sites, in which the faults lie 22 Å apart and the guest 8.9 Å from its images. The learned potential PET-MAD, which knows no charge, relaxed 15 starts, with the guest or its neighbours pushed off each site. r²SCAN relaxed every atom, from each ideal site, keeping each start's symmetry, with each atomic plane's centre held sideways. The plane waves faded out smoothly about a cutoff of 540 eV, with Gaussian smearing of 0.2 eV, and energies are taken to zero width. It was relaxed on 4×3×1 k-points, and its energy is on 7×6×2 (generalised). The DFT code's search for lower electronic states ran on each final structure, on the coarser mesh, and included magnetic ones. PBEsol and RPBE repeated the main sites as single points on r²SCAN's structures, at 330 and 330 eV. The structures were scaled by 0.993 for PBEsol and 1.008 for RPBE, which brings the pure host to that functional's own volume. There is no spin–orbit coupling, and no vibration or temperature. Neighbours are listed out to 3.33 Å, or to 1.22 times the nearest one's distance if that is more.", "known_errors": "These segregation energies haven't been checked against measurements. Wider or longer cells, or denser k-meshes, moved the energies of ten substitutional solutes in nonmagnetic elemental metals by 0.005 eV (5%) on average, and at most by 0.02. Larger cells weren't tried in compounds. A search with three times the starts and no symmetry changed one of 13 cases drawn at random, none of them an interstitial, by over 0.01 eV. That was Ni in TiN, by 0.06, which can leave its site in several directions. A metal's expansion is an estimate, corrected by the finer mesh's stress and a guessed stiffness, and can differ by 0.05 Å from its relaxed structure's.", "segregation_energy_on_the_site_nearest_the_fault's_middle_eV": {"r2SCAN": -0.439, "PBEsol": -0.444, "RPBE": -0.43}, "agreement": "The methods agree on the sign. They span 0.014, or 3% of their mean size.", "sites": [{"height_ang": -1.21, "segregation_energy_eV": {"r2SCAN": -0.439, "PBEsol": -0.444, "RPBE": -0.43}, "r2SCAN": {"without_the_guest": {"neighbours_ang": "2 Mo at 2.723, 4 Mo at 2.729, 2 Mo at 2.787, 2 Mo at 3.145, 2 Mo at 3.151", "bader_charge_e": -0.01}, "neighbours_ang": "2 Mo at 2.644, 1 Mo at 2.709, 1 Mo at 2.718, 2 Mo at 2.751, 2 Mo at 2.799, 2 Mo at 3.061, 2 Mo at 3.096", "move_off_the_site_ang": 0.11, "bader_charge_e": -1.17, "segregation_on_the_coarser_mesh_eV": -0.434}}, {"height_ang": -3.44, "segregation_energy_eV": {"r2SCAN": -0.154, "PBEsol": -0.149, "RPBE": -0.144}, "r2SCAN": {"without_the_guest": {"neighbours_ang": "4 Mo at 2.723, 4 Mo at 2.729, 4 Mo at 3.146, 2 Mo at 3.151", "bader_charge_e": 0.0}, "neighbours_ang": "2 Mo at 2.736, 6 Mo at 2.741, 2 Mo at 3.101, 4 Mo at 3.123", "move_off_the_site_ang": 0.01, "bader_charge_e": -1.21, "segregation_on_the_coarser_mesh_eV": -0.142}}, {"height_ang": -5.66, "segregation_energy_eV": {"r2SCAN": -0.024}, "r2SCAN": {"without_the_guest": {"neighbours_ang": "2 Mo at 2.723, 6 Mo at 2.729, 2 Mo at 3.146, 4 Mo at 3.152", "bader_charge_e": 0.0}, "neighbours_ang": "3 Mo at 2.734, 5 Mo at 2.740, 2 Mo at 3.117, 3 Mo at 3.125, 1 Mo at 3.129", "move_off_the_site_ang": 0.0, "bader_charge_e": -1.22, "segregation_on_the_coarser_mesh_eV": -0.018}}, {"height_ang": -7.89, "segregation_energy_eV": {"r2SCAN": -0.009}, "r2SCAN": {"without_the_guest": {"neighbours_ang": "8 Mo at 2.729, 6 Mo at 3.151", "bader_charge_e": 0.0}, "neighbours_ang": "5 Mo at 2.738, 3 Mo at 2.742, 4 Mo at 3.122, 2 Mo at 3.127", "move_off_the_site_ang": 0.0, "bader_charge_e": -1.23, "segregation_on_the_coarser_mesh_eV": -0.009}}, {"height_ang": -10.11, "role": "the reference", "stands_at_eV": 0.0, "r2SCAN": {"without_the_guest": {"neighbours_ang": "8 Mo at 2.729, 6 Mo at 3.151", "bader_charge_e": 0.0}, "neighbours_ang": "4 Mo at 2.738, 4 Mo at 2.742, 5 Mo at 3.124, 1 Mo at 3.127", "move_off_the_site_ang": 0.0, "bader_charge_e": -1.23}}], "change_in_the_fault's_energy_for_each_percent_of_those_sites_mJ_per_m2": {"about": "It's an estimate for dilute guests spread at random, with no segregation. One part sums the energies on the 6 atomic planes of Mo nearest the fault, and is uncertain by about 1.2, from the reference alone. The other is from the fault's own stress, as each per cent changes the lattice by −0.032%, taken as alike along all axes.", "r2SCAN": -28.9, "its_parts": {"from_the_sites": -28.2, "from_the_lattice": -0.7}}, "relaxation_volume_at_the_reference_from_the_cell's_pressure_r2SCAN_ang3": -1.5, "clean_fault_r2SCAN": {"energy_mJ_per_m2": 1555, "expansion_along_the_normal_ang": 0.18, "volume_for_each_site_ang3": 15.77}, "perfect_crystal_r2SCAN": {"space_group": "Im-3m (229)", "unstrained_cell_to_which_the_indices_refer": {"a_ang": 3.151, "b_ang": 3.151, "c_ang": 3.151, "alpha": 90.0, "beta": 90.0, "gamma": 90.0}, "bulk_modulus_at_fixed_shape_and_sites_GPa": 272}, "structures_r2SCAN": {"about": "The atoms are those nearest the guest, in Å from it, with z along the fault's normal.", "cell_ang": [[7.277, -5.145, 0.0], [1.819, 10.291, 0.0], [0.455, -1.286, 22.457]], "at_a_height_of_-1.21_ang": ["Os 0.000 0.000 0.000", "Mo 0.921 1.290 -2.116", "Mo -0.919 -1.294 -2.116", "Mo -0.901 2.551 0.142", "Mo 0.903 -2.560 0.142", "Mo 2.749 -0.013 0.110", "Mo -2.749 0.003 0.108", "Mo -1.347 0.022 2.454", "Mo 1.346 -0.025 2.454", "Mo -1.811 1.280 -2.108", "Mo 1.813 -1.285 -2.106", "Mo -1.795 -2.519 0.113", "Mo 1.798 2.520 0.113", "Mo 0.465 2.607 2.569", "Mo -0.463 -2.611 2.570", "Mo -2.271 2.562 2.538", "Mo 2.275 -2.563 2.534", "Mo 0.002 -0.001 -4.334", "Mo 0.004 3.851 -2.107", "Mo -0.003 -3.854 -2.108", "Mo 3.638 1.283 -2.111", "Mo -3.638 -1.287 -2.112", "Mo -3.634 2.572 0.099", "Mo 3.178 2.568 2.533", "Mo -3.174 -2.575 2.532", "Mo 4.090 0.014 2.533", "Mo 0.449 -1.278 4.728", "Mo -0.448 1.275 4.730"], "at_the_reference": ["Os 0.000 0.000 0.000", "Mo -0.914 -1.291 2.232", "Mo 0.912 1.292 2.232", "Mo 0.913 -2.582 -0.001", "Mo -0.914 2.583 -0.001", "Mo 2.741 0.000 -0.002", "Mo 0.913 1.292 -2.238", "Mo -0.914 -1.291 -2.238", "Mo -2.743 0.002 -0.001", "Mo -1.803 -2.548 -0.002", "Mo 1.804 -1.276 2.207", "Mo 1.803 2.550 -0.001", "Mo -1.805 1.277 2.207", "Mo 1.804 -1.275 -2.211", "Mo -1.805 1.277 -2.211", "Mo 0.000 -3.855 2.223", "Mo 3.635 1.286 2.224", "Mo -3.636 -1.285 2.224", "Mo 0.000 0.001 4.452", "Mo 0.000 0.001 -4.452", "Mo 0.000 3.857 2.224", "Mo 3.635 1.286 -2.229", "Mo -3.635 -1.284 -2.229", "Mo -0.001 -3.855 -2.228", "Mo 0.000 3.856 -2.228", "Mo 3.638 -2.571 -0.001"]}, "run_times": ["r²SCAN relaxation of the perfect crystal, in the DFT code (1 atoms): 13 s on 8 vCPUs (AMD EPYC).", "r²SCAN single points of the perfect crystal, in the DFT code (10 atoms): 82 s on 8 vCPUs (AMD EPYC).", "r²SCAN relaxations and single points along a slip, in the DFT code (10 atoms): 1,217 s on 16 vCPUs (AMD EPYC).", "a search of a guest's sites and forms on the learned potential PET-MAD (120 atoms): 71 s on 16 vCPUs (AMD EPYC).", "r²SCAN runs of the wide cell without a guest, in the DFT code, 2 runs (120 atoms): 492 to 1,211 s each on 16 vCPUs (AMD EPYC).", "r²SCAN relaxation and single point of a guest at one site, in the DFT code, 5 runs (120 atoms): 1,344 to 1,688 s each on 32 vCPUs (AMD EPYC).", "PBEsol search for the perfect crystal's volume, in the DFT code (1 atoms): 5 s on 8 vCPUs (AMD EPYC).", "PBEsol single points on r²SCAN's structures, in the DFT code, 3 runs (120 atoms): 634 to 724 s each on 16 vCPUs (AMD EPYC).", "RPBE search for the perfect crystal's volume, in the DFT code (1 atoms): 6 s on 8 vCPUs (AMD EPYC).", "RPBE single points on r²SCAN's structures, in the DFT code, 3 runs (120 atoms): 540 to 838 s each on 16 vCPUs (AMD EPYC)."]}